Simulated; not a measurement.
{"series": "Ordered monolayers: R = octyl; bare monoclinic WO₃(001); 1.84 molecules per nm²", "what_changes": "the head", "about": "These values are gathered from the members' own records, and the series may have further members that aren't given here. A pair of members is compared in the methods that have both. The methods disagree on it if two put it in opposite orders, each by more than any stated margin, and it's otherwise too close to tell if one is within that margin. Signs are counted likewise. A percentage is null where the mean size is within the margin. Agreement between methods doesn't show that they're right.", "quantities": [{"quantity": "the energy of the equation, per molecule, in eV", "methods_and_checks": ["Plane-wave PAW DFT in VASP 6.6.1, at 0 K with no vibrations. rev-vdW-DF2 relaxed the structures, and r²SCAN+rVV10, optB88-vdW and BEEF-vdW are single points on those. These calculations missed our marks against measured monolayers, as their changes of work function are off by 69 to 87%, mostly too negative, and their energies are unchecked. A second, harder search of 55 random layers found a packing over 0.1 eV lower for 3 of them, by up to 0.3 eV (16%). It moved their changes of work function, which depend strongly on the packing, by about 0.14 eV (12%) on average, and by up to 1.6 eV."], "members": [{"member": "R–COOH → RCOO* + H*", "note": "Protons moved as it relaxed. In each cell the molecules have given none to the face, where by the equation they give 1. The values are of the relaxed structure.", "rev-vdW-DF2": -1.79, "r²SCAN+rVV10": -1.88, "optB88-vdW": -2.13, "BEEF-vdW": -1.37}, {"member": "R–NH₂ → RNH₂*", "rev-vdW-DF2": -2.1, "r²SCAN+rVV10": -2.23, "optB88-vdW": -2.44, "BEEF-vdW": -1.57}, {"member": "R–OH → RO* + H*", "note": "Protons moved as it relaxed. In each cell the molecules have given none to the face, where by the equation they give 1. The values are of the relaxed structure.", "rev-vdW-DF2": -1.77, "r²SCAN+rVV10": -1.88, "optB88-vdW": -2.1, "BEEF-vdW": -1.3}, {"member": "R–PO(OH)₂ → RPO₃H* + H*", "note": "Protons moved as it relaxed. In each cell the molecules have given none to the face, where by the equation they give 1. The values are of the relaxed structure.", "rev-vdW-DF2": -2.54, "r²SCAN+rVV10": -2.68, "optB88-vdW": -2.91, "BEEF-vdW": -1.99}, {"member": "R–SH → RS* + H*", "note": "Protons moved as it relaxed. In each cell the molecules have given none to the face, where by the equation they give 1. The values are of the relaxed structure.", "rev-vdW-DF2": -1.47, "r²SCAN+rVV10": -1.54, "optB88-vdW": -1.8, "BEEF-vdW": -1.0}, {"member": "R–SO₃H → RSO₃* + H*", "note": "Protons moved as it relaxed. In each cell the molecules have given none to the face, where by the equation they give 1. The values are of the relaxed structure.", "rev-vdW-DF2": -1.8, "r²SCAN+rVV10": -1.96, "optB88-vdW": -2.18, "BEEF-vdW": -1.34}], "agreement": {"margin": 0.1, "all methods": {"on_each_member's_sign": {"agree": 6, "disagree": 0}, "on_each_pair's_order": {"agree": 12, "disagree": 0, "too_close_to_tell": 3}}, "r²SCAN+rVV10 against rev-vdW-DF2": {"on_each_member's_sign": {"agree": 6, "disagree": 0}, "on_each_pair's_order": {"agree": 12, "disagree": 0, "too_close_to_tell": 3}, "mean_difference": -0.117, "mean_absolute_difference_as_percent_of_the_mean_size": 6.1, "mean_absolute_difference_in_changes_between_members_as_percent_of_their_mean_size": 9.8}, "optB88-vdW against rev-vdW-DF2": {"on_each_member's_sign": {"agree": 6, "disagree": 0}, "on_each_pair's_order": {"agree": 12, "disagree": 0, "too_close_to_tell": 3}, "mean_difference": -0.348, "mean_absolute_difference_as_percent_of_the_mean_size": 18.2, "mean_absolute_difference_in_changes_between_members_as_percent_of_their_mean_size": 5.8}, "BEEF-vdW against rev-vdW-DF2": {"on_each_member's_sign": {"agree": 6, "disagree": 0}, "on_each_pair's_order": {"agree": 12, "disagree": 0, "too_close_to_tell": 3}, "mean_difference": 0.483, "mean_absolute_difference_as_percent_of_the_mean_size": 25.3, "mean_absolute_difference_in_changes_between_members_as_percent_of_their_mean_size": 13.5}}}, {"quantity": "the change of work function, in eV", "methods_and_checks": ["Plane-wave PAW DFT in VASP 6.6.1, at 0 K with no vibrations. rev-vdW-DF2 relaxed the structures, and r²SCAN+rVV10, optB88-vdW and BEEF-vdW are single points on those. These calculations missed our marks against measured monolayers, as their changes of work function are off by 69 to 87%, mostly too negative, and their energies are unchecked. A second, harder search of 55 random layers found a packing over 0.1 eV lower for 3 of them, by up to 0.3 eV (16%). It moved their changes of work function, which depend strongly on the packing, by about 0.14 eV (12%) on average, and by up to 1.6 eV."], "members": [{"member": "R–COOH → RCOO* + H*", "note": "Protons moved as it relaxed. In each cell the molecules have given none to the face, where by the equation they give 1. The values are of the relaxed structure.", "rev-vdW-DF2": -1.28, "r²SCAN+rVV10": -1.31, "optB88-vdW": -1.29, "BEEF-vdW": -1.28}, {"member": "R–NH₂ → RNH₂*", "rev-vdW-DF2": -1.27, "r²SCAN+rVV10": -1.28, "optB88-vdW": -1.27, "BEEF-vdW": -1.25}, {"member": "R–OH → RO* + H*", "note": "Protons moved as it relaxed. In each cell the molecules have given none to the face, where by the equation they give 1. The values are of the relaxed structure.", "rev-vdW-DF2": -1.15, "r²SCAN+rVV10": -1.15, "optB88-vdW": -1.15, "BEEF-vdW": -1.14}, {"member": "R–PO(OH)₂ → RPO₃H* + H*", "note": "Protons moved as it relaxed. In each cell the molecules have given none to the face, where by the equation they give 1. The values are of the relaxed structure.", "rev-vdW-DF2": -1.25, "r²SCAN+rVV10": -1.27, "optB88-vdW": -1.26, "BEEF-vdW": -1.26}, {"member": "R–SH → RS* + H*", "note": "Protons moved as it relaxed. In each cell the molecules have given none to the face, where by the equation they give 1. The values are of the relaxed structure.", "rev-vdW-DF2": -1.21, "r²SCAN+rVV10": -1.22, "optB88-vdW": -1.21, "BEEF-vdW": -1.19}, {"member": "R–SO₃H → RSO₃* + H*", "note": "Protons moved as it relaxed. In each cell the molecules have given none to the face, where by the equation they give 1. The values are of the relaxed structure.", "rev-vdW-DF2": -0.75, "r²SCAN+rVV10": -0.75, "optB88-vdW": -0.75, "BEEF-vdW": -0.74}], "agreement": {"margin": 0.3, "all methods": {"on_each_member's_sign": {"agree": 6, "disagree": 0}, "on_each_pair's_order": {"agree": 5, "disagree": 0, "too_close_to_tell": 10}}, "r²SCAN+rVV10 against rev-vdW-DF2": {"on_each_member's_sign": {"agree": 6, "disagree": 0}, "on_each_pair's_order": {"agree": 5, "disagree": 0, "too_close_to_tell": 10}, "mean_difference": -0.0117, "mean_absolute_difference_as_percent_of_the_mean_size": 1.0, "mean_absolute_difference_in_changes_between_members_as_percent_of_their_mean_size": null}, "optB88-vdW against rev-vdW-DF2": {"on_each_member's_sign": {"agree": 6, "disagree": 0}, "on_each_pair's_order": {"agree": 5, "disagree": 0, "too_close_to_tell": 10}, "mean_difference": -0.00333, "mean_absolute_difference_as_percent_of_the_mean_size": 0.3, "mean_absolute_difference_in_changes_between_members_as_percent_of_their_mean_size": null}, "BEEF-vdW against rev-vdW-DF2": {"on_each_member's_sign": {"agree": 6, "disagree": 0}, "on_each_pair's_order": {"agree": 5, "disagree": 0, "too_close_to_tell": 10}, "mean_difference": 0.00833, "mean_absolute_difference_as_percent_of_the_mean_size": 1.0, "mean_absolute_difference_in_changes_between_members_as_percent_of_their_mean_size": null}}}]}